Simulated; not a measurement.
{"subject": "a clean grain boundary", "material": "CoSi2 (fluorite)", "boundary": "Σ13 (320)[001] symmetric tilt boundary", "method": "Plane-wave PAW DFT in our DFT code, at 0 K, without vibrations or spin–orbit coupling. The cell is a periodic bicrystal of 96 atoms, with two equivalent boundaries about 12 Å apart. r²SCAN relaxed its atoms (to 0.01 eV/Å, from a shaken start in place of the program's test for saddles) and its third vector, with the other two held at r²SCAN's bulk lattice. The boundary's energy is the bicrystal's excess over the perfect crystal, on the same k-points in the plane. The work of separation is the energy to part one boundary into two faces in the same repeat, so it has no plastic work and no larger reconstruction. The faces are as the cut leaves them, and may keep part of the boundary. r²SCAN relaxed the faces on a coarser mesh, and their energy is on the bicrystal's. The values in PBEsol and RPBE are single points on r²SCAN's structures, scaled evenly to each method's own bulk volume. The bicrystal's mesh has 64 k-points, a Gaussian smearing of 0.15 eV is extrapolated to none, and the smooth cutoff's middle is 510 eV in r²SCAN, 450 eV in PBEsol and 450 eV in RPBE. The search for lower electronic states was on for these energies.", "search": "Potentials only proposed the structures. 2,195 trials, many with annealing, varied the grains' slide and the boundary's number of atoms, in repeats of up to 2 coincidence cells, at the crystal's own composition. Most ran on the learned potential NEP89, and the learned potential PET-MAD ranked the best. The first two searches, which were independent, ended on the same energy. r²SCAN relaxed 5 candidates, and this is the lowest that ended soundly, or the simplest within 0.003 J/m² plus 0.7% of it. The cut is the weakest that the potential found among 83 flat and wavy ones, with the two weakest compared in r²SCAN.", "lab_check": "Our energies of conducting compounds' boundaries have no lab check, as we found no usable measurement.", "our_tests": "These are of samples from all our crystals. Of 62 boundaries searched again, about three times as long and from other seeds, 4 fell by 3 to 5% in energy and no other by over 1%. In 30, grains 1.7 times as thick changed the energy by 1.3% on average (at most 6.5%), and the excess volume by 0.03 Å (10% of its mean). Relaxing 13 again, with no symmetry and the program's own tolerances and test for saddles, left 12 within 0.5%, while one grain of the other transformed. On six, VASP's r²SCAN was within 3% of our DFT code's in the work of separation, and in the energy within 4%, or 0.003 J/m² for a twin of 0.02.", "doubts": ["Its work of separation is an upper bound, as a larger repeat or a further search may find a weaker cut.", "Some of these results are doubtful; see the notes after them."], "geometry": {"relation": "The upper grain is the lower one turned by 180° about the boundary's normal.", "disorientation_deg": 22.6, "lower_grain's_directions": {"x": "[001]", "y": "[2-30]"}, "r²SCAN_lattice_constants_A": [5.316, 5.316, 5.316], "in_series": ["symmetric tilt about [001], at 67.4° (the tilt angle, which is 0° on (100))"]}, "boundary_energy_J_m2": {"r²SCAN": 1.078, "PBEsol": 0.995, "RPBE": 0.906}, "work_of_separation_J_m2": {"r²SCAN": 3.01, "PBEsol": 3.16, "RPBE": 2.36}, "agreement": "The methods agree on the sign of the boundary's energy, and span 16% of r²SCAN's value. The methods agree on the sign of the work of separation, and span 27% of r²SCAN's value.", "r²SCAN_form": {"about": "A bond joins unlike atoms within 2.88 Å, so any between like atoms go uncounted. An atom is disturbed if its nearest shells, of twelve or more atoms, lie, as a root mean square, over a tenth of the shortest bond from their places in either grain. A hole's radius is the distance from its middle to the nearest nucleus. Counts are for one boundary.", "excess_volume_A3_per_A2": -0.06, "repeat_in_coincidence_cells": 1, "repeat's_area_A2": 50.9, "the_boundary's_plane_is": "no mirror or glide plane", "disturbed_atoms_per_nm2": 49.1, "net_bonds_missing_per_nm2": -3.9, "bonds_cut_in_separation_per_nm2": 19.6, "shortest_distances_A": {"bicrystal": {"Co–Co": 2.53, "Co–Si": 2.21, "Si–Si": 2.41}, "bulk": {"Co–Co": 3.76, "Co–Si": 2.3, "Si–Si": 2.66}}, "roomiest_hole's_radius_A": {"bicrystal": 2.47, "bulk": 2.3}}, "r²SCAN_sites": {"about": "The 12 most disturbed of the boundary's unlike sites, and then the bulk's.", "columns": ["element", "height_over_the_boundary_A", "in_each_repeat", "bonds", "shortest_bond_A", "mean_bond_A", "voronoi_volume_A3", "bader_charge_e", "moment_muB"], "rows": [["Co", -3.76, 1, 8, 2.34, 2.44, 10.4, -0.16, 0.46], ["Co", 0.56, 1, 10, 2.43, 2.52, 12.7, -0.39, 0.0], ["Si", 0.55, 2, 3, 2.21, 2.22, 12.8, 0.46, 0.0], ["Si", -0.65, 2, 3, 2.23, 2.32, 13.4, 0.28, 0.0], ["Si", 1.76, 2, 3, 2.21, 2.31, 13.6, 0.29, 0.0], ["Co", 0.53, 1, 8, 2.23, 2.31, 10.7, -1.06, 0.0], ["Si", 0.55, 2, 4, 2.32, 2.39, 14.9, 0.42, 0.0], ["Co", -1.19, 1, 8, 2.22, 2.26, 10.1, -1.29, 0.0], ["Co", 2.27, 1, 8, 2.21, 2.26, 10.1, -1.3, 0.0], ["Co", -2.31, 1, 8, 2.23, 2.33, 10.5, -0.91, -0.02], ["Co", 3.43, 1, 8, 2.21, 2.31, 10.6, -1.03, -0.01], ["Si", -1.64, 2, 5, 2.23, 2.42, 13.3, 0.4, -0.01], ["Co", "bulk", null, 8, 2.3, 2.3, 10.6, -1.16, 0.0], ["Si", "bulk", null, 4, 2.3, 2.3, 13.5, 0.58, 0.0]]}, "r²SCAN_other_forms": [{"repeat_in_coincidence_cells": 2, "boundary_energy_J_m2": 1.13, "excess_volume_A3_per_A2": 0.07}, {"repeat_in_coincidence_cells": 1, "boundary_energy_J_m2": 1.122, "excess_volume_A3_per_A2": -0.01}], "r²SCAN_structure": {"about": "The relaxed bicrystal, in Cartesian Å. One boundary lies at z = 11.73, and the other at about 0.", "cell": [[5.316, 0.0, 0.0], [-2.658, 9.583, 0.0], [0.0, 0.0, 23.463]], "atoms": ["Co 2.66 8.72 0.53", "Si -1.35 6.91 0.55", "Si 1.35 6.91 0.55", "Si 1.34 1.04 0.55", "Si 3.97 1.04 0.55", "Co 0.00 3.08 0.56", "Si 1.26 4.77 1.76", "Si -1.26 4.77 1.76", "Co 0.00 6.61 2.27", "Si 1.31 8.53 2.44", "Si -1.31 8.53 2.44", "Co 2.66 0.82 2.50", "Si 4.03 2.55 2.91", "Si 1.28 2.55 2.91", "Co 2.66 4.37 3.43", "Si -1.37 6.26 4.00", "Si 1.37 6.26 4.00", "Co 2.66 8.15 4.24", "Si 3.93 0.40 4.51", "Si 1.38 0.40 4.51", "Co 0.00 2.22 4.79", "Si 4.01 4.05 5.28", "Si 1.31 4.05 5.28", "Co 0.00 5.93 5.84", "Si -1.40 7.76 6.07", "Si 1.40 7.76 6.07", "Co 0.00 9.52 6.45", "Si 4.00 1.82 6.69", "Si 1.32 1.82 6.69", "Co 2.66 3.65 7.07", "Si 1.40 5.47 7.55", "Si -1.40 5.47 7.55", "Co 0.00 7.40 7.98", "Co 2.66 7.36 8.08", "Si -1.35 9.28 8.31", "Si 1.35 9.28 8.31", "Co 0.00 1.51 8.56", "Si 1.27 3.35 8.85", "Si 4.05 3.35 8.85", "Co 0.00 5.33 9.43", "Si 1.44 7.05 10.09", "Si -1.44 7.05 10.09", "Co 0.00 8.74 10.24", "Si 1.35 1.06 10.38", "Si 3.96 1.06 10.38", "Co 2.66 2.98 10.54", "Si 3.92 4.81 11.08", "Si 1.39 4.81 11.08", "Co 0.00 0.86 12.26", "Si 1.31 2.67 12.28", "Si 4.01 2.67 12.28", "Si 1.32 8.55 12.28", "Si -1.32 8.55 12.28", "Co 2.66 6.51 12.29", "Si 1.40 4.82 13.49", "Si 3.92 4.82 13.49", "Co 2.66 2.97 14.01", "Si 1.35 1.06 14.17", "Si 3.97 1.06 14.17", "Co 0.00 8.76 14.23", "Si -1.37 7.03 14.64", "Si 1.37 7.03 14.64", "Co 0.00 5.22 15.16", "Si 4.02 3.32 15.73", "Si 1.29 3.32 15.73", "Co 0.00 1.43 15.97", "Si -1.28 9.19 16.24", "Si 1.28 9.19 16.24", "Co 2.66 7.37 16.52", "Si -1.35 5.53 17.01", "Si 1.35 5.53 17.01", "Co 2.66 3.65 17.57", "Si 4.06 1.82 17.80", "Si 1.26 1.82 17.80", "Co 2.66 0.07 18.18", "Si -1.34 7.76 18.42", "Si 1.34 7.76 18.42", "Co 0.00 5.94 18.80", "Si 1.26 4.12 19.28", "Si 4.06 4.12 19.28", "Co 2.66 2.18 19.71", "Co 0.00 2.22 19.81", "Si 4.01 0.31 20.04", "Si 1.30 0.31 20.04", "Co 2.66 8.08 20.29", "Si 1.39 6.23 20.58", "Si -1.39 6.23 20.58", "Co 2.66 4.25 21.16", "Si 1.22 2.53 21.82", "Si 4.10 2.53 21.82", "Co 2.66 0.84 21.97", "Si 1.30 8.52 22.11", "Si -1.30 8.52 22.11", "Co 0.00 6.61 22.27", "Si -1.27 4.78 22.81", "Si 1.27 4.78 22.81"]}, "notes_on_the_results": {"doubts": ["So one of another composition may be lower.", "Few or none of the search's random starts led straight to this form, so a lower one may well exist.", "The grains are distorted even in their middles (an atom's neighbours lie up to 0.17 Å from their places), so the two boundaries interact. ", "Its other forms may differ from it only in their grains' thickness.", "In r²SCAN the bicrystal is spin-polarised.", "In r²SCAN and RPBE the cleaved cell is spin-polarised."]}, "run_times": ["search for the boundary's low forms, on the learned potential NEP89 (in LAMMPS) and the learned potential PET-MAD, 4 runs: 1,066 to 1,548 s each on 16 vCPUs (AMD EPYC).", "r²SCAN relaxation of the bulk, in our DFT code (3 atoms): 19 s on 16 vCPUs (AMD EPYC).", "r²SCAN relaxation of one form of the boundary, with single points of it and of the perfect crystal, in our DFT code, 4 runs (96 to 102 atoms): 269 to 299 s each on 16 vCPUs (AMD EPYC).", "r²SCAN relaxation of one form of the boundary, with single points of it and of the perfect crystal, in our DFT code (204 atoms): 432 s on 32 vCPUs (AMD EPYC).", "r²SCAN single points of the bicrystal and the perfect crystal, in our DFT code (96 atoms): 1,750 s on 16 vCPUs (Intel Xeon).", "search for the weakest cut, on the learned potential PET-MAD (96 atoms): 128 s on 16 vCPUs (AMD EPYC).", "r²SCAN relaxation and single point of the cleaved cell, in our DFT code, 2 runs (96 atoms): 1,513 to 2,103 s each on 32 vCPUs (AMD EPYC).", "PBEsol relaxation of the bulk, in our DFT code (3 atoms): 15 s on 16 vCPUs (AMD EPYC).", "PBEsol single points of the bicrystal and the perfect crystal, in our DFT code (96 atoms): 374 s on 16 vCPUs (Intel Xeon).", "PBEsol single point of the cleaved cell, in our DFT code (96 atoms): 254 s on 32 vCPUs (AMD EPYC).", "RPBE relaxation of the bulk, in our DFT code (3 atoms): 15 s on 16 vCPUs (AMD EPYC).", "RPBE single points of the bicrystal and the perfect crystal, in our DFT code (96 atoms): 880 s on 16 vCPUs (Intel Xeon).", "RPBE single point of the cleaved cell, in our DFT code (96 atoms): 417 s on 32 vCPUs (AMD EPYC).", "r²SCAN single points of the bicrystal and the perfect crystal, in our DFT code, 2 runs (102 to 204 atoms): 1,007 to 1,095 s each on 32 vCPUs (AMD EPYC, Intel Xeon)."]}